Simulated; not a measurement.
{"reaction": "TaH3Cp2 + Al(CH3)3 → TaH3(CH3)Cp + Al(CH3)2Cp", "what": "Exchange of ligands in the gas: Cp on Ta changes places with CH3 on the Al of Al(CH3)3.", "abbreviations": {"Cp": "cyclopentadienyl, C5H5"}, "about": "One reaction of two uncharged molecules in the gas. The first is a precursor for atomic layer or chemical vapour deposition, a fragment of one or the product of its earlier exchanges, and the other a co-reactant, etchant, by-product or radical that it may meet. Such reactions run where doses overlap, and are only analogues of those on a surface. The reaction was listed by rule, so the same pair may react faster in another way, and its molecules may never have been made. Each is taken as a monomer, though some, such as BH3 and many of Al's, dimerise. Formulas show which atoms are joined, and no multiple bonds.", "method": {"program": "PySCF 2.15.1, in Gaussian basis sets with density fitting. Elements beyond Kr have scalar-relativistic core potentials, and lighter ones no relativity.", "search": "The learned potential OrbMol-v2 searched each molecule's shapes, conformers and spins. It sought the path from random guesses with the bonds half made, and by drawing the free molecules together, and followed each saddle down on both sides. Isomers of one complex are taken to interconvert freely.", "structures": "The lowest few forms of each molecule and the lowest path's saddles were relaxed in ωB97X-D3(BJ), in def2-TZVP with def2-SVP on C and H. So were that path's intermediates, and the reactants' complex and the deepest one where the potential binds them by over 34 kJ/mol, in one whole spin. That functional also gave the harmonic vibrations (by finite differences), the dipoles, the Mayer bond orders and the Hirshfeld charges, whose free atoms are spherical, spin-restricted Hartree–Fock ones.", "energies": "Single points on those structures in def2-TZVPD, with no counterpoise correction. ωB97M-V is the main method, and each molecule has the spin that is lowest in it. Open shells are unrestricted, and so is a singlet saddle, pair's complex or molecule with a partly filled d shell, where ωB97X-D3(BJ) finds that lower. Those states were tested for stability only in that functional, from which the others start. The d⁰ molecules of Cr, Ru and Os were tested too, unless a doubt says otherwise, but are taken as open shells only where all four functionals prefer that by 8 kJ/mol or more, since exact exchange favours it. Other singlet molecules are restricted and untested. r²SCAN has no exact exchange, and usually puts barriers too low. Spin–orbit coupling is left out, but for the levels of free O, OH and halogen atoms, which are from separate first-order PBE0 runs in our DFT code.", "thermal_terms": "Ideal gases at 1 bar, of rigid rotors with unscaled harmonic vibrations, each in one conformer. The entropy of modes under about 100 cm⁻¹ is damped by Grimme's formula. All the methods share these terms.", "rates": "Transition-state theory from the free reactants over each saddle, with Eckart's tunnelling. That is in series with their meeting, as hard spheres 5 Å across, and with the products' parting, by detailed balance with such a meeting (or for a single product, with its falling apart at kT/h). They're forward rates, in the limit of high pressure, with any complex in a steady state. An error of 10 kJ/mol changes one eightfold at 300 °C. The shared entropies' error can be tenfold too, and isn't in the spread."}, "known_errors": ["Against measurements on small molecules, ωB97M-V missed three of our five marks. Its reaction enthalpies are off by 7 kJ/mol on average (8%) in 27 cases with no transition metal, which passed, and by 20 (24%) in 14 with one, which missed. Its 16 rates of abstraction are off threefold on average, which passed. Its 12 other rates are off twentyfold, and their changes between like cases by 106%, which missed. The worst are its only two of transition metals: Ti(NMe2)4 with NH3 is ten million times too slow, for no known reason, and Fe(CO)4 with H2, which changes spin, 20,000 times too fast. Its 20 activation energies are off by 7 kJ/mol (42%), which missed. In that order CCSD(T), which lacks that Ti case, is off by 6%, 16%, elevenfold, eightfold and 21%. Four more cases have no calculated rate. Nearly all the rates are of silanes and germanes, and none is of Mo, W, Ru, Rh or Ir, nor of an exchange between centres, a silylation, an addition to an oxo or a transfer of O.", "In 47 random cases with a rate, most of them small, a separate search from other random starts gave one over ten times higher in 1 (2%), by 300,000 times, and over ten times lower in 2.", "DFT refines only the potential's lowest saddle for a stage, unless that fails. "], "molecules": {"TaH3Cp2": {"spin": "singlet", "reacting_bonds": ["Ta–C 2.38 Å, order 0.42; summed over that group's 5 donor atoms, 2.00"], "charges_e": ["Ta +0.25"], "dipole_D": 2.84, "symmetry_number": 2}, "Al(CH3)3": {"spin": "singlet", "reacting_bonds": ["Al–C 1.96 Å, order 1.05"], "dipole_D": 0.01, "symmetry_number": 6}, "TaH3(CH3)Cp": {"spin": "singlet", "reacting_bonds": ["Ta–C 2.14 Å, order 1.11"], "charges_e": ["Ta +0.44"], "dipole_D": 3.65, "symmetry_number": 1}, "Al(CH3)2Cp": {"spin": "singlet", "reacting_bonds": ["Al–C 2.26 Å, order 0.42; summed over that group's 5 donor atoms, 1.88"], "charges_e": ["Al +0.50"], "dipole_D": 0.93, "symmetry_number": 1}}, "reaction_enthalpy_at_298_K_kJ_mol": {"ωB97M-V": 187.8, "PW6B95-D3(BJ)": 191.4, "PBE0-D3(BJ)": 193.9, "r²SCAN-D4": 181.2, "range": "12.7 kJ/mol, 7% of their mean size", "signs": "agree"}, "of_which_zero_point_kJ_mol": -8.6, "reaction_entropy_at_298_K_J_mol_K": 34.4, "ωB97M-V_reaction_free_energy_at_1_bar_kJ_mol": {"100 °C": 174.8, "200 °C": 170.8, "300 °C": 166.7, "400 °C": 162.5}, "paths": [{"whole_spin": "singlet", "tries": 208, "path": "The lowest that one search found. A lower one may exist.", "another_search": "Those tries were in two searches, and the other's path is 0.6 powers of ten slower at 300 °C in ωB97M-V.", "stages": [{"saddle_between": "the reactants' complex and the products' complex, by descents in DFT", "imaginary_mode_cm-1": "116i", "enthalpy_over_the_free_reactants_at_298_K_kJ_mol": {"ωB97M-V": 154.6, "PW6B95-D3(BJ)": 135.7, "PBE0-D3(BJ)": 144.4, "r²SCAN-D4": 142.6, "range": "18.9 kJ/mol, 13% of their mean size", "signs": "agree"}, "of_which_zero_point_kJ_mol": 10.7, "entropy_at_298_K_J_mol_K": -203.0, "parting": ["Ta–C 2.44 Å, order 0.45; summed over that group's 5 donor atoms, 1.17", "Al–C 2.35 Å, order 0.40"], "forming": ["Ta–C 2.37 Å, order 0.74", "Al–C 2.53 Å, order 0.25"], "other_bonds_between_the_two": ["Ta–Al 2.73 Å, order 0.35", "H–Al 1.72 Å, order 0.40"], "charge_on_the_first_reactants_atoms_e": 0.12, "structure_Å": "Ta 0.00 0.00 0.00; C -1.19 1.19 1.70; H -1.98 1.89 1.43; C -1.36 -0.18 1.99; H -2.30 -0.72 1.98; C -0.09 -0.72 2.32; H 0.12 -1.75 2.60; C 0.87 0.32 2.23; H 1.94 0.24 2.43; C 0.19 1.51 1.85; H 0.64 2.49 1.72; C -1.30 -1.77 -1.06; H -1.65 -1.70 -2.10; C -2.18 -2.37 -0.07; H -3.25 -2.18 -0.01; C -1.44 -3.18 0.77; H -1.81 -3.70 1.65; C -0.07 -3.12 0.34; H 0.77 -3.63 0.82; C 0.03 -2.32 -0.79; H 0.90 -2.26 -1.44; H 0.81 1.48 -0.42; H 1.76 -0.08 0.03; H -1.06 1.35 -0.67; Al -1.79 0.53 -1.99; C -1.86 1.25 -3.82; H -2.88 1.57 -4.07; H -1.19 2.13 -3.94; H -1.55 0.52 -4.58; C -3.64 0.33 -1.30; H -4.19 1.26 -1.53; H -3.71 0.17 -0.22; H -4.20 -0.48 -1.80; C 0.49 0.07 -2.32; H 1.51 -0.28 -2.10; H 0.11 -0.64 -3.07; H 0.62 1.04 -2.81"}], "lowest_complexes_found": [{"what": "the reactants' complex", "enthalpy_over_the_free_reactants_at_298_K_kJ_mol": {"ωB97M-V": -71.3, "PW6B95-D3(BJ)": -77.3, "PBE0-D3(BJ)": -73.9, "r²SCAN-D4": -69.6, "range": "7.7 kJ/mol, 11% of their mean size", "signs": "agree"}, "entropy_at_298_K_J_mol_K": -176.1, "parting": ["Ta–C 2.38 Å, order 0.43; summed over that group's 5 donor atoms, 2.12", "Al–C 1.98 Å, order 1.03"], "forming": ["Ta–C 4.02 Å, order 0.00", "Al–C 3.34 Å, order 0.02"], "other_bonds_between_the_two": ["Ta–Al 3.44 Å, order 0.20", "H–Al 1.79 Å, order 0.24"], "charge_on_the_first_reactants_atoms_e": 0.3}]}], "rates": {"°C": [100, 200, 300, 400], "log10_rate_constant_cm3_per_molecule_and_s": {"ωB97M-V": [-38.6, -33.7, -30.5, -28.3], "PW6B95-D3(BJ)": [-36.0, -31.7, -28.8, -26.8], "PBE0-D3(BJ)": [-37.2, -32.6, -29.6, -27.5], "r²SCAN-D4": [-36.9, -32.4, -29.4, -27.3], "range": [2.6, 2.0, 1.7, 1.5]}, "ωB97M-V_log10_chance_per_collision": [-29.0, -24.2, -21.1, -18.8], "ωB97M-V_limited_at_300_°C_by": "a saddle", "ωB97M-V_tunnelling_factor_at_the_highest_saddle": [1.0, 1.0, 1.0, 1.0]}, "run_times": ["search over shapes, conformers and spins, with the learned potential OrbMol-v2, 4 runs (13 to 24 atoms): 26 to 188 s each on 4 vCPUs (AMD EPYC).", "ωB97X-D3(BJ) relaxations and vibrations, and single points in four functionals, in PySCF, 3 runs (18 to 24 atoms): 802 to 2,384 s each on 8 vCPUs (AMD EPYC).", "ωB97X-D3(BJ) relaxations and vibrations, and single points in four functionals, in PySCF (13 atoms): 320 s on 4 vCPUs (AMD EPYC).", "search for a reaction's path, with the learned potential OrbMol-v2, 2 runs (37 atoms): 3,219 to 3,724 s each on 16 vCPUs (AMD EPYC).", "ωB97X-D3(BJ) saddle search and vibrations, and single points in four functionals, in PySCF, 2 runs (37 atoms): 10,173 to 39,280 s each on 16 vCPUs (AMD EPYC).", "ωB97X-D3(BJ) relaxation of a complex, its vibrations, and single points in four functionals, in PySCF, 2 runs (37 atoms): 6,840 to 7,353 s each on 16 vCPUs (AMD EPYC)."]}